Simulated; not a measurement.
{"material": "P4₂/mnm MgTa₂O₆(100) on Amm2 BaTiO₃(100)", "family": "junctions of semiconductors and insulators", "design": {"substrate": "BaTiO3 Amm2", "film": "MgTa2O6", "fit": 1}, "method": "One abrupt interface between two stoichiometric slabs in vacuum, at 0 K, with the film strained to the substrate. Indices are on the axes of each space group's standard setting. Each crystal was relaxed beforehand in r²SCAN+rVV10 in VASP. The learned potential PET-MAD ranked its faces and endings, and with D3 chose the arrangement, and but for magnetic metals and some other magnets set the film's thinning and inner displacements and each slab's far face, which DFT holds as they are. r²SCAN+rVV10 in our DFT code (PAW, 480 eV, dipole correction) relaxed up to 6 Å on each side of the interface, and the same atoms of each slab alone, for up to three pairs of endings. The values are those of the pair with the highest work of separation less the cost of its two cuts, which is the potential's less what the bare slabs gain in DFT. Band edges are those of the unstrained bulk crystals in HSE06, plus any spin–orbit shift from r²SCAN in VASP, lined up by the atoms' potentials in each slab's middle, and followed to the interface along any field there.", "check_against_measurements": {"summary": "The valence offsets were compared with published measurements on 103 pairs, whatever face was measured, and the conduction offsets on 40, many of them derived from measured gaps. They were 0.91 and 0.93 eV off (root mean square). Half of the valence offsets were within 0.38 eV, but 19 missed by over 1 eV, and the worst by 3.9 eV. Sorted afterwards, those with a face that is said to be made neutral by a partly filled plane, or with a warning of a field, did no better than predicting no change, and those with a gap of over 6 eV were about 1.2 eV off. The work and the dipole are unchecked. About a fifth of the library was added after this comparison: most of its magnets, ordered alloys and semimetals, every crystal of over 24 atoms, and those with Pr, Nd or a noble gas.", "properties": {"valence offset": {"bar": "missed, with a mean error in a change of 0.92 eV, against a bar of 0.35 and 1.76 for predicting no change", "least_change_taken_as_resolved": "0.95 eV"}, "conduction offset": {"bar": "missed, with a mean error in a change of 0.70 eV, against a bar of 0.35 and 1.42 for predicting no change", "least_change_taken_as_resolved": "0.95 eV"}}}, "warnings": ["Nothing tests how far the two crystals would react in time, or whether this interface could be grown. Other faces, endings or oxygen contents can give very different values."], "caution": "Some of these results are doubtful; see the notes after them.", "substrate": {"formula": "BaTiO3", "space_group": "Amm2", "lattice_lengths_A": [3.972, 5.668, 5.683], "face": "(100)", "cells_in_the_ending": 1, "outer_planes_before_relaxing": "TiO₂, BaO at 2.0 Å", "on_the_relaxed_bare_face": "each element's outermost atom lies at a depth of 0.0 Å for O, 0.1 Å for Ti and 1.9 Å for Ba", "hse06_gap_eV": 3.52, "r2scan_rvv10_gap_without_spin_orbit_coupling_eV": 2.44, "spin_orbit_coupling_included": true, "bare_ionisation_energy_eV": 7.51, "bare_electron_affinity_eV": 4.0}, "film": {"formula": "MgTa2O6", "space_group": "P4_2/mnm", "lattice_lengths_A": [4.706, 4.706, 9.176], "face": "(100)", "cells_in_the_ending": 1, "outer_planes_before_relaxing": "O₃, MgTa₂ at 1.0 Å, O₃ at 1.9 Å, O₃ at 2.4 Å", "on_the_relaxed_bare_face": "each element's outermost atom lies at a depth of 0.0 Å for O, 1.0 Å for Mg and 1.1 Å for Ta", "note": "The lattice lengths are the unstrained crystal's, and the bare levels the strained film's.", "hse06_gap_eV": 4.44, "r2scan_rvv10_gap_without_spin_orbit_coupling_eV": 3.41, "spin_orbit_coupling_included": true, "bare_ionisation_energy_eV": 9.0, "bare_electron_affinity_eV": 4.56}, "fit": "2 cells of MgTa₂O₆(100) on 5 of BaTiO₃(100), with [001] along [031], in 80.5 Å² and 269 atoms; the film is strained by −2.3% and −4.5% in the plane and +4.0% along its normal", "values": {"valence_offset_eV": -0.29, "conduction_offset_eV": 0.64, "work_of_separation_J_per_m2": 1.49, "shortest_distance_across_A": 1.85, "interface_dipole_eV": 1.2, "alignment": "straddling (type I), with the lower conduction edge in BaTiO₃ and the higher valence edge in BaTiO₃"}, "standard_errors": {}, "definitions": {"valence_offset_eV": "The film's valence edge less the substrate's.", "conduction_offset_eV": "The film's conduction edge less the substrate's.", "work_of_separation_J_per_m2": "The energy to part the interface into two relaxed slabs, with the film still strained.", "shortest_distance_across_A": "The shortest distance between an atom of the substrate and one of the film.", "interface_dipole_eV": "How far joining raises the film's levels against the substrate's, from where a common vacuum level puts them."}, "search": ["the learned potential PET-MAD, with D3's dispersion, relaxed 32 placings of 2 pairs of endings, and has a work of separation of 1.50 J/m² for this one", "BaTiO₃ ends, before relaxing and in one cell of its face, in TiO₂, BaO at 2.0 Å", "MgTa₂O₆ ends, before relaxing and in one cell of its face, in O₃, MgTa₂ at 1.0 Å, O₃ at 1.9 Å, O₃ at 2.4 Å"], "other_endings": ["in the same DFT with BaTiO₃ ending in BaO, TiO₂ at 2.0 Å, which ranks 1.08 J/m² behind: valence offset −3.74 eV, conduction offset −2.81 eV, dipole +1.35 eV and work of separation 0.42 J/m², with a bare ionisation energy of 3.91 eV for BaTiO₃ and O–Ba nearest across (its joined cell's furthest atom, of O, moved 0.68 Å; less sure, for a field in a slab and next to no gap in the joined cell)"], "bonding": "shortest distance across 1.85 Å (Ta–O, the film's atom first); contacts within 1.17 times their covalent radii and 0.7 Å of both atoms' shortest: Ta–O 2.5 per nm² at 1.85–1.86 Å, O–Ti 6.2 per nm² at 1.96–2.45 Å", "structure": {"cell_A": [[-8.016, 4.013, 0.0], [-4.035, -8.027, 0.0], [0.0, 0.0, 53.76]], "symbols": "Ba O Ti O O Ba O Ti O O Ba O Ti O O Ba O Ti O O Ba O Ti O O Ba O Ti O O Ba O Ti O O Ba O Ti O O Ba O Ti O O Ba O Ti O O Ba O Ti O O Ba O Ti O O Ba O Ti O O Ba O Ti O O Ba O Ti O O Ba O Ti O O Ba O Ti O O Ba O Ti O O Ba O Ti O O Ba O Ti O O Ba O Ti O O Ba O Ti O O Ba O Ti O O Ba O Ti O O Ba O Ti O O O O O Mg Ta Ta O O O O O O Mg Ta Ta O O O O O O Mg Ta Ta O O O O O O Mg Ta Ta O O O O O O Mg Ta Ta O O O O O O Mg Ta Ta O O O O O O Mg Ta Ta O O O O O O Mg Ta Ta O O O O O O Mg Ta Ta O O O O O O Mg Ta Ta O O O O O O Mg Ta Ta O O O O O O Mg Ta Ta O O O O O O Mg Ta Ta O O O O O O Mg Ta Ta O O O O O O Mg Ta Ta O O O O O O Mg Ta Ta O O O", "substrate_atoms": 125, "positions_from_the_learned_potential_A": [[-8.03, -4.02, 7.41], [-5.97, -1.95, 7.36], [-6.05, -2.04, 9.26], [-5.99, -3.95, 9.27], [-7.97, -1.97, 9.27], [-8.03, -4.01, 11.31], [-5.97, -1.95, 11.3], [-6.07, -2.05, 13.27], [-5.98, -3.93, 13.27], [-7.95, -1.96, 13.27], [-8.03, -4.01, 15.25], [-5.97, -1.95, 15.25], [-6.07, -2.05, 17.24], [-5.98, -3.93, 17.24], [-7.95, -1.96, 17.24], [-8.03, -4.01, 19.23], [-5.97, -1.95, 19.23], [-6.09, -2.03, 21.22], [-5.96, -3.91, 21.23], [-7.96, -1.97, 21.23], [-7.99, -4.07, 23.17], [-5.98, -1.89, 23.19], [-5.98, -2.13, 25.16], [-5.86, -3.94, 24.91], [-8.04, -2.09, 25.03], [-8.02, -0.0, 7.41], [-5.96, 2.06, 7.36], [-6.04, 1.97, 9.26], [-5.98, 0.07, 9.27], [-7.96, 2.05, 9.27], [-8.02, 0.0, 11.31], [-5.96, 2.06, 11.3], [-6.06, 1.97, 13.27], [-5.97, 0.08, 13.27], [-7.94, 2.06, 13.27], [-8.02, 0.01, 15.25], [-5.96, 2.06, 15.25], [-6.06, 1.97, 17.24], [-5.97, 0.08, 17.24], [-7.94, 2.06, 17.24], [-8.02, 0.01, 19.23], [-5.96, 2.06, 19.23], [-6.09, 1.94, 21.25], [-6.0, 0.06, 21.19], [-7.99, 2.06, 21.23], [-8.05, 0.01, 23.28], [-5.92, 2.07, 23.06], [-6.56, 1.87, 25.72], [-6.27, 0.16, 25.23], [-8.16, 2.11, 24.99], [-4.02, -4.02, 7.41], [-1.96, -1.95, 7.36], [-2.04, -2.04, 9.26], [-9.99, 0.07, 9.27], [-3.95, -1.97, 9.27], [-4.02, -4.01, 11.31], [-1.96, -1.95, 11.3], [-2.05, -2.05, 13.27], [-9.98, 0.08, 13.27], [-3.94, -1.96, 13.27], [-4.02, -4.01, 15.25], [-1.96, -1.95, 15.25], [-2.05, -2.05, 17.24], [-9.98, 0.08, 17.24], [-3.94, -1.96, 17.24], [-4.02, -4.01, 19.23], [-1.96, -1.95, 19.23], [-2.06, -2.03, 21.17], [-1.96, -3.89, 21.24], [-3.92, -1.92, 21.22], [-3.91, -3.96, 23.16], [-2.13, -2.02, 23.37], [-2.17, -1.59, 25.2], [-2.0, -3.13, 26.41], [-4.1, -1.79, 25.25], [-4.01, -0.0, 7.41], [-5.98, -5.96, 7.36], [-6.06, -6.05, 9.26], [-1.97, 0.07, 9.27], [-7.98, -5.98, 9.27], [-4.01, 0.0, 11.31], [-5.98, -5.96, 11.3], [-6.08, -6.06, 13.27], [-1.96, 0.08, 13.27], [-7.96, -5.97, 13.27], [-4.01, 0.01, 15.25], [-5.98, -5.97, 15.25], [-6.08, -6.06, 17.24], [-1.96, 0.08, 17.24], [-7.96, -5.97, 17.24], [-4.01, 0.01, 19.23], [-5.98, -5.97, 19.23], [-6.07, -6.07, 21.21], [-1.94, 0.07, 21.25], [-7.91, -5.99, 21.19], [-4.12, 0.09, 23.25], [-5.96, -5.92, 23.19], [-5.56, -5.89, 25.09], [-1.98, 0.22, 24.92], [-6.55, -5.82, 26.64], [-8.01, 4.01, 7.41], [-9.98, -1.95, 7.36], [-10.07, -2.04, 9.26], [-10.0, -3.95, 9.27], [-3.96, -5.98, 9.27], [-12.04, -4.01, 11.31], [-9.98, -1.95, 11.3], [-10.08, -2.05, 13.27], [-10.0, -3.93, 13.27], [-3.95, -5.97, 13.27], [-12.05, -4.01, 15.25], [-9.98, -1.95, 15.25], [-10.08, -2.05, 17.24], [-10.0, -3.93, 17.24], [-3.95, -5.97, 17.24], [-12.05, -4.01, 19.23], [-9.98, -1.95, 19.23], [-10.07, -2.08, 21.25], [-9.99, -3.92, 21.18], [-3.93, -5.96, 21.22], [-11.98, -4.05, 23.17], [-9.99, -2.03, 23.25], [-9.8, -2.46, 25.32], [-9.86, -4.25, 25.34], [-3.78, -6.05, 25.2], [-6.54, -5.36, 46.4], [-3.66, -6.82, 46.39], [-9.23, -4.33, 46.26], [-4.84, -5.57, 45.42], [-10.26, -3.02, 45.29], [-7.56, -4.36, 45.3], [-8.34, -2.56, 44.72], [-2.94, -5.3, 44.48], [-5.76, -3.89, 44.47], [-8.04, -5.35, 43.77], [-10.77, -3.99, 43.77], [-5.41, -6.7, 43.73], [-7.88, -1.63, 42.94], [-5.19, -2.94, 42.91], [-2.52, -4.28, 42.9], [-4.28, -4.46, 42.06], [-9.68, -1.78, 42.01], [-6.91, -3.16, 42.0], [-6.68, -5.78, 41.37], [-3.91, -7.17, 41.37], [-9.29, -4.45, 41.31], [-4.86, -5.61, 40.46], [-10.22, -2.93, 40.46], [-7.52, -4.28, 40.46], [-8.46, -2.78, 39.58], [-3.04, -5.45, 39.52], [-5.82, -4.07, 39.52], [-8.06, -5.44, 38.95], [-10.83, -4.06, 38.95], [-5.46, -6.79, 38.89], [-7.86, -1.6, 38.01], [-5.2, -2.93, 38.02], [-2.5, -4.28, 38.02], [-4.26, -4.43, 37.14], [-9.68, -1.77, 37.08], [-6.9, -3.14, 37.07], [-6.68, -5.77, 36.51], [-3.9, -7.16, 36.51], [-9.28, -4.43, 36.44], [-4.86, -5.61, 35.57], [-10.22, -2.93, 35.57], [-7.52, -4.28, 35.57], [-8.46, -2.78, 34.69], [-3.04, -5.45, 34.63], [-5.82, -4.07, 34.62], [-8.06, -5.44, 34.06], [-10.83, -4.06, 34.06], [-5.46, -6.79, 34.0], [-7.86, -1.6, 33.12], [-5.2, -2.93, 33.12], [-2.5, -4.28, 33.12], [-4.28, -4.45, 32.26], [-9.66, -1.76, 32.21], [-6.91, -3.17, 32.2], [-6.68, -5.8, 31.59], [-3.89, -7.16, 31.58], [-9.35, -4.45, 31.5], [-4.89, -5.64, 30.63], [-10.26, -2.73, 30.59], [-7.63, -4.3, 30.77], [-8.43, -2.75, 29.79], [-3.0, -5.29, 29.72], [-5.8, -4.03, 29.81], [-7.94, -5.37, 29.15], [-10.85, -3.89, 29.11], [-5.38, -6.75, 28.97], [-7.83, -1.6, 28.24], [-5.14, -3.0, 28.43], [-2.42, -4.15, 27.89], [-4.28, -4.36, 27.41], [-9.65, -1.75, 27.16], [-6.37, -2.43, 27.06], [-4.52, -1.35, 46.4], [-1.64, -2.8, 46.39], [-7.21, -0.31, 46.26], [-2.82, -1.55, 45.42], [-8.24, 1.0, 45.29], [-5.55, -0.35, 45.3], [-6.32, 1.45, 44.72], [-0.92, -1.29, 44.48], [-3.75, 0.12, 44.47], [-6.02, -1.34, 43.77], [-8.76, 0.02, 43.77], [-3.39, -2.69, 43.73], [-5.86, 2.38, 42.94], [-3.17, 1.07, 42.91], [-0.5, -0.26, 42.9], [-2.26, -0.45, 42.06], [-7.67, 2.24, 42.01], [-4.89, 0.85, 42.0], [-4.67, -1.77, 41.37], [-1.89, -3.16, 41.37], [-7.27, -0.44, 41.31], [-2.84, -1.6, 40.46], [-8.2, 1.08, 40.46], [-5.5, -0.27, 40.46], [-6.44, 1.24, 39.58], [-1.03, -1.43, 39.52], [-3.8, -0.05, 39.52], [-6.04, -1.43, 38.95], [-8.81, -0.05, 38.95], [-3.44, -2.78, 38.89], [-5.84, 2.42, 38.01], [-3.19, 1.09, 38.02], [-0.48, -0.27, 38.02], [-2.24, -0.42, 37.14], [-7.66, 2.25, 37.08], [-4.88, 0.87, 37.07], [-4.66, -1.76, 36.51], [-1.88, -3.15, 36.51], [-7.26, -0.42, 36.44], [-2.84, -1.6, 35.57], [-8.2, 1.08, 35.57], [-5.5, -0.27, 35.57], [-6.44, 1.24, 34.69], [-1.03, -1.43, 34.63], [-3.8, -0.05, 34.62], [-6.04, -1.43, 34.06], [-8.81, -0.05, 34.06], [-3.44, -2.78, 34.0], [-5.84, 2.42, 33.12], [-3.19, 1.09, 33.12], [-0.48, -0.27, 33.12], [-2.26, -0.43, 32.26], [-7.72, 2.21, 32.2], [-4.91, 0.86, 32.23], [-4.65, -1.76, 31.6], [-1.93, -3.18, 31.57], [-7.28, -0.49, 31.53], [-2.85, -1.6, 30.69], [-8.2, 0.93, 30.74], [-5.39, -0.22, 30.64], [-6.44, 1.3, 29.93], [-1.04, -1.42, 29.86], [-3.78, 0.04, 29.7], [-6.04, -1.38, 29.24], [-8.77, 0.06, 29.02], [-3.36, -2.59, 28.94], [-5.81, 2.54, 28.55], [-3.26, 1.16, 27.98], [-0.59, -0.39, 28.42], [-2.22, -0.48, 27.36], [-7.44, 2.47, 27.36], [-4.97, 1.3, 27.22]], "relaxed_positions_A": [[-8.03, -4.02, 7.41], [-5.97, -1.95, 7.36], [-6.05, -2.04, 9.26], [-5.99, -3.95, 9.27], [-7.97, -1.97, 9.27], [-8.03, -4.01, 11.31], [-5.97, -1.95, 11.3], [-6.07, -2.05, 13.27], [-5.98, -3.93, 13.27], [-7.95, -1.96, 13.27], [-8.03, -4.01, 15.25], [-5.97, -1.95, 15.25], [-6.07, -2.05, 17.24], [-5.98, -3.93, 17.24], [-7.95, -1.96, 17.24], [-8.03, -4.01, 19.23], [-5.97, -1.95, 19.23], [-6.08, -2.03, 21.22], [-5.96, -3.91, 21.22], [-7.96, -1.97, 21.22], [-7.99, -4.07, 23.16], [-5.98, -1.89, 23.18], [-5.98, -2.13, 25.15], [-5.86, -3.95, 24.91], [-8.03, -2.09, 25.03], [-8.02, -0.0, 7.41], [-5.96, 2.06, 7.36], [-6.04, 1.97, 9.26], [-5.98, 0.07, 9.27], [-7.96, 2.05, 9.27], [-8.02, 0.0, 11.31], [-5.96, 2.06, 11.3], [-6.06, 1.97, 13.27], [-5.97, 0.08, 13.27], [-7.94, 2.06, 13.27], [-8.02, 0.01, 15.25], [-5.96, 2.06, 15.25], [-6.06, 1.97, 17.24], [-5.97, 0.08, 17.24], [-7.94, 2.06, 17.24], [-8.02, 0.01, 19.23], [-5.96, 2.06, 19.23], [-6.09, 1.94, 21.25], [-6.0, 0.06, 21.19], [-7.99, 2.06, 21.23], [-8.05, 0.0, 23.27], [-5.92, 2.07, 23.07], [-6.56, 1.87, 25.7], [-6.26, 0.16, 25.22], [-8.17, 2.09, 24.98], [-4.02, -4.02, 7.41], [-1.96, -1.95, 7.36], [-2.04, -2.04, 9.26], [-9.99, 0.07, 9.27], [-3.95, -1.97, 9.27], [-4.02, -4.01, 11.31], [-1.96, -1.95, 11.3], [-2.05, -2.05, 13.27], [-9.98, 0.08, 13.27], [-3.94, -1.96, 13.27], [-4.02, -4.01, 15.25], [-1.96, -1.95, 15.25], [-2.05, -2.05, 17.24], [-9.98, 0.08, 17.24], [-3.94, -1.96, 17.24], [-4.02, -4.01, 19.23], [-1.96, -1.95, 19.23], [-2.05, -2.03, 21.16], [-1.96, -3.9, 21.23], [-3.92, -1.93, 21.21], [-3.92, -3.96, 23.15], [-2.13, -2.01, 23.36], [-2.17, -1.59, 25.2], [-2.01, -3.14, 26.41], [-4.1, -1.79, 25.25], [-4.01, -0.0, 7.41], [-5.98, -5.96, 7.36], [-6.06, -6.05, 9.26], [-1.97, 0.07, 9.27], [-7.98, -5.98, 9.27], [-4.01, 0.0, 11.31], [-5.98, -5.96, 11.3], [-6.08, -6.06, 13.27], [-1.96, 0.08, 13.27], [-7.96, -5.97, 13.27], [-4.01, 0.01, 15.25], [-5.98, -5.97, 15.25], [-6.08, -6.06, 17.24], [-1.96, 0.08, 17.24], [-7.96, -5.97, 17.24], [-4.01, 0.01, 19.23], [-5.98, -5.97, 19.23], [-6.07, -6.07, 21.2], [-1.94, 0.07, 21.25], [-7.92, -5.99, 21.19], [-4.12, 0.09, 23.24], [-5.96, -5.93, 23.19], [-5.57, -5.89, 25.09], [-1.98, 0.22, 24.93], [-6.57, -5.81, 26.64], [-8.01, 4.01, 7.41], [-9.98, -1.95, 7.36], [-10.07, -2.04, 9.26], [-10.0, -3.95, 9.27], [-3.96, -5.98, 9.27], [-12.04, -4.01, 11.31], [-9.98, -1.95, 11.3], [-10.08, -2.05, 13.27], [-10.0, -3.93, 13.27], [-3.95, -5.97, 13.27], [-12.05, -4.01, 15.25], [-9.98, -1.95, 15.25], [-10.08, -2.05, 17.24], [-10.0, -3.93, 17.24], [-3.95, -5.97, 17.24], [-12.05, -4.01, 19.23], [-9.98, -1.95, 19.23], [-10.07, -2.08, 21.23], [-9.99, -3.92, 21.18], [-3.93, -5.96, 21.21], [-11.98, -4.04, 23.17], [-9.99, -2.04, 23.27], [-9.8, -2.46, 25.3], [-9.85, -4.25, 25.33], [-3.78, -6.05, 25.2], [-6.54, -5.36, 46.41], [-3.66, -6.81, 46.4], [-9.23, -4.32, 46.27], [-4.84, -5.56, 45.42], [-10.26, -3.01, 45.3], [-7.56, -4.36, 45.31], [-8.34, -2.56, 44.73], [-2.94, -5.3, 44.49], [-5.76, -3.89, 44.48], [-8.04, -5.35, 43.78], [-10.77, -3.99, 43.78], [-5.41, -6.7, 43.73], [-7.88, -1.63, 42.95], [-5.19, -2.94, 42.92], [-2.52, -4.28, 42.91], [-4.28, -4.46, 42.07], [-9.68, -1.77, 42.01], [-6.91, -3.16, 42.01], [-6.68, -5.78, 41.38], [-3.91, -7.17, 41.38], [-9.29, -4.45, 41.32], [-4.86, -5.61, 40.47], [-10.22, -2.93, 40.47], [-7.52, -4.28, 40.47], [-8.46, -2.77, 39.59], [-3.04, -5.44, 39.53], [-5.82, -4.06, 39.52], [-8.06, -5.44, 38.96], [-10.83, -4.06, 38.96], [-5.46, -6.79, 38.9], [-7.86, -1.59, 38.02], [-5.2, -2.93, 38.02], [-2.5, -4.28, 38.02], [-4.26, -4.43, 37.14], [-9.68, -1.76, 37.09], [-6.9, -3.14, 37.08], [-6.68, -5.77, 36.52], [-3.9, -7.16, 36.52], [-9.28, -4.43, 36.45], [-4.86, -5.61, 35.58], [-10.22, -2.93, 35.58], [-7.52, -4.28, 35.58], [-8.46, -2.77, 34.7], [-3.04, -5.44, 34.64], [-5.82, -4.06, 34.63], [-8.06, -5.44, 34.07], [-10.83, -4.06, 34.07], [-5.46, -6.79, 34.01], [-7.86, -1.59, 33.13], [-5.2, -2.93, 33.13], [-2.5, -4.28, 33.13], [-4.28, -4.45, 32.28], [-9.66, -1.76, 32.22], [-6.92, -3.17, 32.21], [-6.69, -5.8, 31.6], [-3.9, -7.16, 31.6], [-9.34, -4.45, 31.51], [-4.89, -5.63, 30.63], [-10.26, -2.74, 30.6], [-7.62, -4.3, 30.76], [-8.43, -2.74, 29.8], [-3.0, -5.29, 29.73], [-5.8, -4.02, 29.81], [-7.95, -5.38, 29.15], [-10.85, -3.9, 29.13], [-5.39, -6.74, 28.98], [-7.83, -1.6, 28.24], [-5.14, -3.0, 28.42], [-2.42, -4.17, 27.89], [-4.28, -4.38, 27.42], [-9.65, -1.76, 27.16], [-6.37, -2.42, 27.06], [-4.52, -1.35, 46.41], [-1.64, -2.8, 46.4], [-7.21, -0.31, 46.27], [-2.82, -1.55, 45.42], [-8.24, 1.0, 45.3], [-5.55, -0.35, 45.31], [-6.32, 1.45, 44.73], [-0.92, -1.29, 44.49], [-3.75, 0.12, 44.48], [-6.02, -1.34, 43.78], [-8.76, 0.03, 43.78], [-3.39, -2.69, 43.73], [-5.86, 2.38, 42.95], [-3.17, 1.08, 42.92], [-0.51, -0.26, 42.91], [-2.26, -0.44, 42.07], [-7.67, 2.24, 42.01], [-4.89, 0.86, 42.01], [-4.67, -1.76, 41.38], [-1.89, -3.16, 41.38], [-7.27, -0.44, 41.32], [-2.84, -1.59, 40.47], [-8.2, 1.09, 40.47], [-5.5, -0.26, 40.47], [-6.44, 1.24, 39.59], [-1.03, -1.43, 39.53], [-3.8, -0.05, 39.52], [-6.04, -1.43, 38.96], [-8.81, -0.05, 38.96], [-3.44, -2.77, 38.9], [-5.84, 2.42, 38.02], [-3.19, 1.09, 38.02], [-0.48, -0.27, 38.02], [-2.24, -0.42, 37.14], [-7.66, 2.25, 37.09], [-4.88, 0.87, 37.08], [-4.66, -1.76, 36.52], [-1.88, -3.14, 36.52], [-7.26, -0.42, 36.45], [-2.84, -1.59, 35.58], [-8.2, 1.09, 35.58], [-5.5, -0.26, 35.58], [-6.44, 1.24, 34.7], [-1.03, -1.43, 34.64], [-3.8, -0.05, 34.63], [-6.04, -1.43, 34.07], [-8.81, -0.05, 34.07], [-3.44, -2.77, 34.01], [-5.84, 2.42, 33.13], [-3.19, 1.09, 33.13], [-0.48, -0.27, 33.13], [-2.26, -0.43, 32.27], [-7.72, 2.21, 32.21], [-4.91, 0.85, 32.24], [-4.65, -1.76, 31.61], [-1.93, -3.18, 31.58], [-7.29, -0.48, 31.54], [-2.85, -1.59, 30.69], [-8.21, 0.94, 30.74], [-5.4, -0.22, 30.64], [-6.43, 1.3, 29.93], [-1.03, -1.41, 29.85], [-3.78, 0.03, 29.71], [-6.05, -1.38, 29.25], [-8.78, 0.06, 29.03], [-3.36, -2.6, 28.95], [-5.82, 2.53, 28.54], [-3.27, 1.16, 27.98], [-0.6, -0.38, 28.4], [-2.25, -0.49, 27.38], [-7.44, 2.48, 27.35], [-4.98, 1.28, 27.23]], "largest_force_eV_per_A": 0.047}, "notes_on_the_results": {"warnings": ["The joined cell has rearranged, moving an atom of O in BaTiO₃ by 2.0 Å, and another search could end elsewhere.", "The crystals have begun to react or mix, and the values include that. These atoms have lost at least half of their shortest bonds to their own crystal, and are bonded to the other: 2 O of BaTiO₃ (from Ti to Ta)."]}, "run_times": ["structure search with the learned potential PET-MAD and D3 (269 atoms): 750 s on 16 vCPUs (AMD EPYC).", "r²SCAN+rVV10 potentials and edges of a bulk crystal in our DFT code, 2 runs (5 to 18 atoms): 7 to 17 s each on 16 vCPUs (AMD EPYC, Intel Xeon).", "HSE06 band edges of a bulk crystal in our DFT code, 2 runs (5 to 18 atoms): 15 to 19 s each on 16 vCPUs (Intel Xeon).", "r²SCAN+rVV10 relaxation of a slab in our DFT code, 5 runs (125 to 269 atoms): 119 to 1,111 s each on 16 vCPUs (AMD EPYC, Intel Xeon).", "r²SCAN+rVV10 single point of a slab in our DFT code, 2 runs (269 atoms): 379 to 508 s each on 60 vCPUs (Intel Xeon).", "r²SCAN+rVV10 single point of a slab in our DFT code, 3 runs (125 to 144 atoms): 146 to 336 s each on 16 vCPUs (AMD EPYC, Intel Xeon)."]}